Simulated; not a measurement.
{"formula": "RbRu2(P2O7)2", "space_group": "P-1", "property": "Bader charges", "method": {"name": "r²SCAN, with Bader's analysis of the density", "program": "our DFT code", "known_error": "In our tests on over 100 crystals, our DFT code's and VASP's mean charges of an element differed by 0.01 e in the median, and by about 0.3 e at most, in perchlorates, where our DFT code's match a calculation with all the electrons."}, "notes": ["Sites are numbered by element in the order of the structure's list, and are given only where an element's atoms differ by 0.05 e or more.", "A Bader charge is not an oxidation state: in a salt it's usually smaller, and in an alloy it also counts how the atoms share the space.", "Our own script averages the atoms' charges, and gives any maximum of the density on a bond between two like atoms of a non-metal or metalloid to those atoms.", "The remaining notes are on the crystal's structure and ground state.", "r²SCAN can choose the wrong magnetic order, or give one to a crystal that really has none."], "caution": "The crystal's structure or ground state is in some doubt; see the notes after the results.", "structure": {"cell": {"a": 4.816, "b": 7.274, "c": 7.887, "alpha": 91.08, "beta": 92.51, "gamma": 105.62}, "sites": [["Rb", "1a", 0, 0, 0], ["Ru", "1b", 0, 0, 0.5], ["Ru", "1e", 0.5, 0.5, 0], ["P", "2i", 0.0281, 0.6189, 0.752], ["P", "2i", 0.3815, 0.7541, 0.311], ["O", "2i", 0.0965, 0.8047, 0.6633], ["O", "2i", 0.1198, 0.3668, 0.0817], ["O", "2i", 0.1879, 0.5471, 0.3618], ["O", "2i", 0.1958, 0.8939, 0.3145], ["O", "2i", 0.3057, 0.5599, 0.7899], ["O", "2i", 0.3665, 0.2035, 0.5607], ["O", "2i", 0.4655, 0.7386, 0.1253]], "relaxed_in": "r²SCAN", "starting_structure": "a guess, made by putting other elements into another crystal's structure, and relaxing or resizing it with learned potentials"}, "values": {"mean_charges_e": {"Rb": 0.9, "Ru": 1.89, "P": 3.88, "O": -1.44}, "charges_of_unlike_sites_e": {"Ru1": 1.82, "Ru2": 1.96, "O1": -1.46, "O2": -1.41, "O3": -1.59, "O4": -1.43, "O5": -1.39, "O6": -1.42, "O7": -1.41}, "mean_basin_volumes_Å3": {"Rb": 23.9, "Ru": 11.4, "P": 2.8, "O": 14.7}}, "ground_state": {"method": "r²SCAN", "program": "our DFT code", "energy_above_hull_meV_per_atom": 0, "magnetic_order": "antiferromagnetic"}, "notes_on_the_results": {"notes": ["The remaining notes are on the crystal's structure and ground state.", "Without a U, the gap in r²SCAN of a compound with moments on an open d shell can be several times too narrow.", "The ground state leaves out spin–orbit coupling, which is strong on Ru, and can change or remove the moments, and with them the order and any gap."]}, "run_times": {"this_property": ["Our DFT code, r²SCAN single point with Bader charges (42 atoms, 192 k-points, spin-polarised): 10 min on 16 vCPUs (Intel Xeon)."]}}